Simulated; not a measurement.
{"material": "Fm-3m SrSe(100) on P3₁21 Te(10-10)", "family": "junctions of semiconductors and insulators", "design": {"substrate": "Te", "film": "SrSe", "fit": 1}, "method": "One abrupt interface between two stoichiometric slabs in vacuum, at 0 K, with the film strained to the substrate. Indices are on the axes of each space group's standard setting. Each crystal was relaxed beforehand in r²SCAN+rVV10 in VASP. The learned potential PET-MAD ranked its faces and endings, and with D3 chose the arrangement, and but for magnetic metals and some other magnets set the film's thinning and inner displacements and each slab's far face, which DFT holds as they are. r²SCAN+rVV10 in our DFT code (PAW, 480 eV, dipole correction) relaxed up to 6 Å on each side of the interface, and the same atoms of each slab alone, for up to three pairs of endings. The values are those of the pair with the highest work of separation less the cost of its two cuts, which is the potential's less what the bare slabs gain in DFT. Band edges are those of the unstrained bulk crystals in HSE06, plus any spin–orbit shift from r²SCAN in VASP, lined up by the atoms' potentials in each slab's middle, and followed to the interface along any field there.", "check_against_measurements": {"summary": "The valence offsets were compared with published measurements on 103 pairs, whatever face was measured, and the conduction offsets on 40, many of them derived from measured gaps. They were 0.91 and 0.93 eV off (root mean square). Half of the valence offsets were within 0.38 eV, but 19 missed by over 1 eV, and the worst by 3.9 eV. Sorted afterwards, those with a face that is said to be made neutral by a partly filled plane, or with a warning of a field, did no better than predicting no change, and those with a gap of over 6 eV were about 1.2 eV off. The work and the dipole are unchecked. About a fifth of the library was added after this comparison: most of its magnets, ordered alloys and semimetals, every crystal of over 24 atoms, and those with Pr, Nd or a noble gas.", "properties": {"valence offset": {"bar": "missed, with a mean error in a change of 0.92 eV, against a bar of 0.35 and 1.76 for predicting no change", "least_change_taken_as_resolved": "0.95 eV"}, "conduction offset": {"bar": "missed, with a mean error in a change of 0.70 eV, against a bar of 0.35 and 1.42 for predicting no change", "least_change_taken_as_resolved": "0.95 eV"}}}, "known_limit": "Our DFT code often warns that a k-mesh, which is shifted off Γ, lacks the crystal's symmetry. For 107 bulk crystals with that warning, the HSE06 gaps were within 0.1 eV of VASP's. Its effect on the slabs is untested.", "warnings": ["Nothing tests how far the two crystals would react in time, or whether this interface could be grown. Other faces, endings or oxygen contents can give very different values."], "substrate": {"formula": "Te", "space_group": "P3_121", "lattice_lengths_A": [4.467, 4.467, 5.95], "face": "(10-10)", "cells_in_the_ending": 1, "outer_planes_before_relaxing": "Te, Te at 1.0 Å, Te at 2.1 Å", "hse06_gap_eV": 0.41, "r2scan_rvv10_gap_without_spin_orbit_coupling_eV": 0.34, "spin_orbit_coupling_included": true, "bare_ionisation_energy_eV": 4.7, "bare_electron_affinity_eV": 4.29}, "film": {"formula": "SrSe", "space_group": "Fm-3m", "lattice_lengths_A": [6.251, 6.251, 6.251], "face": "(100)", "cells_in_the_ending": 1, "outer_planes_before_relaxing": "SrSe, SrSe at 3.1 Å", "on_the_relaxed_bare_face": "each element's outermost atom lies at a depth of 0.0 Å for Se and 0.1 Å for Sr", "note": "The lattice lengths are the unstrained crystal's, and the bare levels the strained film's.", "hse06_gap_eV": 2.94, "r2scan_rvv10_gap_without_spin_orbit_coupling_eV": 2.6, "spin_orbit_coupling_included": true, "bare_ionisation_energy_eV": 4.95, "bare_electron_affinity_eV": 2.01}, "fit": "4 cells of SrSe(100) on 3 of Te(10-10), with [011] along [1-210], in 79.7 Å² and 102 atoms; the film is strained by +1.1% and +1.0% in the plane and −0.1% along its normal", "values": {"valence_offset_eV": -0.82, "conduction_offset_eV": 1.71, "work_of_separation_J_per_m2": 0.38, "shortest_distance_across_A": 3.14, "interface_dipole_eV": -0.58, "alignment": "straddling (type I), with the lower conduction edge in Te and the higher valence edge in Te"}, "standard_errors": {}, "definitions": {"valence_offset_eV": "The film's valence edge less the substrate's.", "conduction_offset_eV": "The film's conduction edge less the substrate's.", "work_of_separation_J_per_m2": "The energy to part the interface into two relaxed slabs, with the film still strained.", "shortest_distance_across_A": "The shortest distance between an atom of the substrate and one of the film.", "interface_dipole_eV": "How far joining raises the film's levels against the substrate's, from where a common vacuum level puts them."}, "search": ["the learned potential PET-MAD, with D3's dispersion, relaxed 32 placings, and has a work of separation of 0.41 J/m² for this one", "Te ends, before relaxing and in one cell of its face, in Te, Te at 1.0 Å, Te at 2.1 Å", "SrSe ends, before relaxing and in one cell of its face, in SrSe, SrSe at 3.1 Å"], "other_endings": [], "bonding": "shortest distance across 3.14 Å (Se–Te, the film's atom first); contacts within 1.17 times their covalent radii and 0.7 Å of both atoms' shortest: Sr–Te 5.0 per nm² at 3.44–3.78 Å", "structure": {"cell_A": [[4.467, 0.0, 0.0], [0.0, 17.851, 0.0], [0.0, 0.0, 53.76]], "symbols": "Te Te Te Te Te Te Te Te Te Te Te Te Te Te Te Te Te Te Te Te Te Te Te Te Te Te Te Te Te Te Te Te Te Te Te Te Te Te Te Te Te Te Te Te Te Te Te Te Te Te Te Te Te Te Sr Se Sr Se Sr Se Sr Se Sr Se Sr Se Sr Se Sr Se Sr Se Sr Se Sr Se Sr Se Sr Se Sr Se Sr Se Sr Se Sr Se Sr Se Sr Se Sr Se Sr Se Sr Se Sr Se Sr Se", "substrate_atoms": 54, "positions_from_the_learned_potential_A": [[2.75, 17.74, 6.85], [1.07, 1.9, 7.77], [2.82, 3.88, 8.88], [0.57, 17.84, 10.77], [3.28, 1.98, 11.79], [0.59, 3.97, 12.81], [2.83, 0.0, 14.63], [1.05, 1.98, 15.66], [2.83, 3.97, 16.68], [0.59, 0.0, 18.5], [3.28, 1.98, 19.52], [0.59, 3.97, 20.55], [2.83, 0.0, 22.37], [1.05, 1.98, 23.39], [2.8, 3.98, 24.41], [0.59, 0.16, 26.42], [3.39, 2.13, 27.62], [0.63, 4.28, 28.41], [2.75, 5.84, 6.85], [1.07, 7.85, 7.77], [2.82, 9.83, 8.88], [0.57, 5.94, 10.77], [3.28, 7.93, 11.79], [0.59, 9.92, 12.81], [2.83, 5.95, 14.63], [1.05, 7.93, 15.66], [2.83, 9.92, 16.68], [0.59, 5.95, 18.5], [3.28, 7.93, 19.52], [0.59, 9.92, 20.55], [2.83, 5.95, 22.37], [1.05, 7.93, 23.39], [2.82, 9.9, 24.41], [0.58, 6.04, 26.2], [3.32, 7.93, 27.37], [0.58, 9.97, 28.3], [2.75, 11.79, 6.85], [1.07, 13.8, 7.77], [2.82, 15.78, 8.88], [0.57, 11.89, 10.77], [3.28, 13.88, 11.79], [0.59, 15.87, 12.81], [2.83, 11.9, 14.63], [1.05, 13.88, 15.66], [2.83, 15.87, 16.68], [0.59, 11.9, 18.5], [3.28, 13.88, 19.52], [0.59, 15.87, 20.55], [2.83, 11.9, 22.37], [1.05, 13.88, 23.39], [2.79, 15.9, 24.42], [0.53, 11.92, 26.25], [3.25, 13.85, 27.33], [0.5, 15.85, 28.28], [1.38, 3.74, 46.83], [3.61, 5.97, 46.91], [3.61, 5.97, 43.8], [1.38, 3.74, 43.77], [1.38, 3.73, 40.67], [3.61, 5.96, 40.67], [3.61, 5.96, 37.55], [1.38, 3.73, 37.55], [1.38, 3.73, 34.45], [3.61, 5.97, 34.43], [3.61, 5.96, 31.25], [1.43, 3.68, 31.44], [1.38, 17.12, 46.83], [3.61, 1.51, 46.91], [3.61, 1.51, 43.8], [1.38, 17.12, 43.77], [1.38, 17.12, 40.67], [3.61, 1.5, 40.67], [3.61, 1.5, 37.55], [1.38, 17.12, 37.55], [1.38, 17.13, 34.43], [3.62, 1.5, 34.46], [3.64, 1.47, 31.31], [1.43, 17.17, 31.41], [1.38, 12.66, 46.83], [3.61, 14.89, 46.91], [3.61, 14.89, 43.8], [1.38, 12.66, 43.77], [1.38, 12.66, 40.67], [3.61, 14.89, 40.67], [3.61, 14.89, 37.55], [1.38, 12.66, 37.55], [1.36, 12.67, 34.39], [3.61, 14.89, 34.44], [3.57, 14.9, 31.29], [1.33, 12.68, 31.31], [1.38, 8.2, 46.83], [3.61, 10.43, 46.91], [3.61, 10.43, 43.8], [1.38, 8.2, 43.77], [1.38, 8.2, 40.67], [3.61, 10.43, 40.67], [3.61, 10.43, 37.55], [1.38, 8.2, 37.55], [1.37, 8.19, 34.39], [3.59, 10.43, 34.44], [3.54, 10.46, 31.31], [1.34, 8.17, 31.31]], "relaxed_positions_A": [[2.75, 17.74, 6.85], [1.07, 1.9, 7.77], [2.82, 3.88, 8.88], [0.57, 17.84, 10.77], [3.28, 1.98, 11.79], [0.59, 3.97, 12.81], [2.83, 0.0, 14.63], [1.05, 1.98, 15.66], [2.83, 3.97, 16.68], [0.59, 0.0, 18.5], [3.28, 1.98, 19.52], [0.59, 3.97, 20.55], [2.83, 0.0, 22.37], [1.05, 1.98, 23.39], [2.81, 3.97, 24.4], [0.58, 0.08, 26.43], [3.34, 2.05, 27.58], [0.6, 4.17, 28.39], [2.75, 5.84, 6.85], [1.07, 7.85, 7.77], [2.82, 9.83, 8.88], [0.57, 5.94, 10.77], [3.28, 7.93, 11.79], [0.59, 9.92, 12.81], [2.83, 5.95, 14.63], [1.05, 7.93, 15.66], [2.83, 9.92, 16.68], [0.59, 5.95, 18.5], [3.28, 7.93, 19.52], [0.59, 9.92, 20.55], [2.83, 5.95, 22.37], [1.05, 7.93, 23.39], [2.83, 9.91, 24.41], [0.61, 5.99, 26.19], [3.33, 7.87, 27.33], [0.61, 9.9, 28.29], [2.75, 11.79, 6.85], [1.07, 13.8, 7.77], [2.82, 15.78, 8.88], [0.57, 11.89, 10.77], [3.28, 13.88, 11.79], [0.59, 15.87, 12.81], [2.83, 11.9, 14.63], [1.05, 13.88, 15.66], [2.83, 15.87, 16.68], [0.59, 11.9, 18.5], [3.28, 13.88, 19.52], [0.59, 15.87, 20.55], [2.83, 11.9, 22.37], [1.05, 13.88, 23.39], [2.79, 15.88, 24.42], [0.56, 11.86, 26.24], [3.27, 13.81, 27.26], [0.52, 15.81, 28.28], [1.36, 3.74, 46.79], [3.59, 5.98, 46.87], [3.59, 5.98, 43.76], [1.36, 3.74, 43.74], [1.36, 3.74, 40.63], [3.59, 5.97, 40.63], [3.59, 5.97, 37.51], [1.36, 3.74, 37.51], [1.36, 3.74, 34.43], [3.59, 5.97, 34.37], [3.6, 5.99, 31.25], [1.42, 3.69, 31.38], [1.36, 17.13, 46.79], [3.59, 1.51, 46.87], [3.59, 1.51, 43.76], [1.36, 17.13, 43.74], [1.36, 17.13, 40.63], [3.59, 1.51, 40.63], [3.59, 1.51, 37.51], [1.36, 17.13, 37.51], [1.36, 17.13, 34.41], [3.6, 1.51, 34.41], [3.63, 1.46, 31.3], [1.41, 17.16, 31.34], [1.36, 12.67, 46.79], [3.59, 14.9, 46.87], [3.59, 14.9, 43.76], [1.36, 12.67, 43.74], [1.36, 12.67, 40.63], [3.59, 14.9, 40.63], [3.59, 14.9, 37.51], [1.36, 12.67, 37.51], [1.34, 12.67, 34.38], [3.59, 14.9, 34.4], [3.55, 14.89, 31.31], [1.31, 12.69, 31.27], [1.36, 8.21, 46.79], [3.59, 10.44, 46.87], [3.59, 10.44, 43.76], [1.36, 8.21, 43.74], [1.36, 8.2, 40.63], [3.59, 10.44, 40.63], [3.59, 10.44, 37.51], [1.36, 8.2, 37.51], [1.35, 8.2, 34.38], [3.58, 10.43, 34.39], [3.53, 10.48, 31.31], [1.33, 8.18, 31.26]], "largest_force_eV_per_A": 0.052}, "run_times": ["structure search with the learned potential PET-MAD and D3 (102 atoms): 116 s on 16 vCPUs (AMD EPYC).", "r²SCAN+rVV10 potentials and edges of a bulk crystal in our DFT code, 2 runs (2 to 3 atoms): 4 to 7 s each on 16 vCPUs (AMD EPYC, Intel Xeon).", "HSE06 band edges of a bulk crystal in our DFT code, 2 runs (2 to 3 atoms): 6 to 7 s each on 16 vCPUs (AMD EPYC).", "r²SCAN+rVV10 relaxation of a slab in our DFT code, 3 runs (48 to 102 atoms): 50 to 433 s each on 16 vCPUs (AMD EPYC, Intel Xeon).", "r²SCAN+rVV10 single point of a slab in our DFT code, 3 runs (48 to 102 atoms): 32 to 216 s each on 16 vCPUs (AMD EPYC)."]}